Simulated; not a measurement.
{"property": "segregation of a dopant, solute or vacancy to a planar fault", "host": "GaAs", "host_structure": "zinc-blende", "fault": "coherent twin boundary on (1 1 1)", "guest": "interstitial He, neutral", "series": ["Interstitials at the coherent twin boundary on (1 1 1) in zinc-blende GaAs"], "definition": "A segregation energy is that of the cell with the guest at a site, less that with it at the reference, 6.2 Å from the fault's middle. A negative one means that the fault binds the guest. The twin is a rotated one, which keeps the crystal's polarity. The record is for this charge alone, which needn't be the stable one.", "method": "r²SCAN in VASP 6.6.1, with plane waves and PAW, in a fixed periodic cell of 240 sites, in which the faults lie 16 Å apart and the guest 13.9 Å from its images. The learned potential PET-MAD, which knows no charge, relaxed 29 starts, in the empty spheres and bonds near the fault and far from it. r²SCAN relaxed every atom from 8 starts, among them the potential's lowest forms, shaken and without symmetry. It took the PAW files As, Ga and He, and our own optimiser moved the atoms. Any Bader charges are critic2's, on VASP's grid, and any moments are within the PAW spheres. The plane waves had a cutoff of 520 eV, with Gaussian smearing of 0.01 eV, and energies are taken to zero width. The k-mesh was 2×2×1, shifted off Γ. Each final structure was run with and without spin, unless it had closed shells and a gap of over 0.4 eV, and the lower state kept. HSE06 and PBEsol repeated the main sites as single points on r²SCAN's structures, at 520 and 520 eV. The structures were scaled by 1.002 for PBEsol, which brings the pure host to that functional's own volume. HSE06 began from r²SCAN's spin, at the one k-point (¼, ¼, ¼) and with a coarser grid for the orbitals, and its energies add r²SCAN's change from those to its own mesh and grid. There is no spin–orbit coupling, and no vibration or temperature. Neighbours are listed out to 3.00 Å, or to 1.22 times the nearest one's distance if that is more. The clean fault's and the perfect crystal's values are from smaller cells, with their own meshes and cutoffs.", "known_errors": "No segregation energy has been checked against a measurement. Wider or longer cells moved ten guests' energies by 0.003 eV (3%) on average, and at most by 0.019. A search with about three times the starts, and harder shakes, changed one of 32 cases drawn at random by over 0.01 eV: an interstitial H, by 0.08. None of those guests had a lone pair. Any checks and tests that are quoted were made in another program, our DFT code, on like cells. On 33 cases in semiconductors, the two programs' segregation energies differed on average by 0.005 eV (2%) in r²SCAN and 0.004 (2%) in HSE06, and at most by 0.04 of 1.5 eV.", "segregation_energy_on_the_lowest_site_found_in_the_fault's_own_layers_eV": {"r2SCAN": -0.192, "HSE06": -0.206, "PBEsol": -0.176}, "agreement": "The methods agree on the sign. They span 0.03, or 16% of their mean size.", "sites": [{"height_ang": -0.11, "segregation_energy_eV": {"r2SCAN": -0.192, "HSE06": -0.206, "PBEsol": -0.176}, "r2SCAN": {"neighbours_ang": "2 Ga at 2.612, 1 Ga at 2.616, 3 As at 2.713, 2 As at 3.018, 1 As at 3.021, 2 Ga at 3.165, 1 Ga at 3.169", "bader_charge_e": -0.1, "gap_on_a_mesh_that_misses_the_band_edges_eV": 1.79}}, {"height_ang": 2.87, "segregation_energy_eV": {"r2SCAN": 0.006}, "r2SCAN": {"neighbours_ang": "2 Ga at 2.500, 2 Ga at 2.506, 5 As at 2.844, 1 As at 2.848", "bader_charge_e": -0.1, "gap_on_a_mesh_that_misses_the_band_edges_eV": 1.79}}, {"height_ang": 6.15, "role": "the reference", "stands_at_eV": 0.0, "r2SCAN": {"neighbours_ang": "4 Ga at 2.504, 6 As at 2.845", "bader_charge_e": -0.1, "gap_on_a_mesh_that_misses_the_band_edges_eV": 1.79}}, {"height_ang": -6.15, "segregation_energy_eV": {"r2SCAN": 0.183}, "r2SCAN": {"neighbours_ang": "4 As at 2.510, 6 Ga at 2.844", "bader_charge_e": -0.1, "gap_on_a_mesh_that_misses_the_band_edges_eV": 1.79}}, {"height_ang": 6.96, "segregation_energy_eV": {"r2SCAN": 0.183}, "r2SCAN": {"neighbours_ang": "4 As at 2.509, 6 Ga at 2.844", "bader_charge_e": -0.1, "gap_on_a_mesh_that_misses_the_band_edges_eV": 1.79}}], "relaxation_volume_at_the_reference_from_the_cell's_pressure_r2SCAN_ang3": 4.3, "clean_fault_r2SCAN": {"energy_mJ_per_m2": 24.1, "expansion_along_the_normal_ang": 0.014, "volume_for_each_site_ang3": 22.83}, "perfect_crystal_r2SCAN": {"space_group": "F-43m (216)", "unstrained_cell_to_which_the_indices_refer": {"a_ang": 5.672, "b_ang": 5.672, "c_ang": 5.672, "alpha": 90.0, "beta": 90.0, "gamma": 90.0}, "bulk_modulus_at_fixed_shape_and_sites_GPa": 74, "unstrained_gap_on_its_own_denser_mesh_eV": 0.98}, "structures_r2SCAN": {"about": "The atoms are those nearest the guest, in Å from it, with z along the fault's normal.", "cell_ang": [[12.032, -6.947, 0.0], [0.0, 13.893, 0.0], [0.0, 0.0, 32.775]], "at_a_height_of_-0.11_ang": ["He 0.000 0.000 0.000", "Ga 2.038 1.180 -1.128", "Ga -0.002 -2.356 -1.128", "Ga -2.044 1.180 -1.128", "As 2.032 1.176 1.355", "As -0.002 -2.350 1.355", "As -2.039 1.175 1.355", "As 2.001 -1.156 -1.939", "As -2.007 -1.156 -1.938", "As -0.004 2.316 -1.939", "Ga 2.001 -1.157 2.161", "Ga -0.004 2.314 2.162", "Ga -2.007 -1.158 2.162"], "at_the_reference": ["He 0.000 0.000 0.000", "Ga -0.002 -2.358 -0.834", "Ga 2.043 1.181 -0.835", "Ga -0.001 0.002 2.505", "Ga -2.045 1.181 -0.835", "As 2.010 -1.161 -1.643", "As -0.002 -2.321 1.644", "As 2.010 1.163 1.643", "As -2.012 -1.160 -1.644", "As -0.002 2.323 -1.644", "As -2.013 1.164 1.643"]}, "run_times": ["r²SCAN relaxation of the perfect crystal, in VASP (2 atoms): 119 s on 16 vCPUs (AMD EPYC).", "r²SCAN relaxation of a fault, with single points of it and of the perfect crystal, in VASP (20 atoms): 1,407 s on 32 vCPUs (AMD EPYC).", "a search of a guest's sites and forms on the learned potential PET-MAD (240 atoms): 151 s on 16 vCPUs (Intel Xeon).", "r²SCAN runs of the wide cell without a guest, in VASP, 2 runs (240 atoms): 1,755 to 3,618 s each on 32 vCPUs (AMD EPYC).", "r²SCAN relaxation and single point of a guest at one site, in VASP, 8 runs (241 atoms): 4,807 to 10,301 s each on 32 vCPUs (AMD EPYC).", "HSE06 single points on r²SCAN's structures, in VASP, 2 runs (241 atoms): 7,258 to 7,667 s each on 32 vCPUs (AMD EPYC).", "PBEsol search for the perfect crystal's volume, in VASP (2 atoms): 22 s on 16 vCPUs (Intel Xeon).", "PBEsol single points on r²SCAN's structures, in VASP, 2 runs (241 atoms): 865 to 872 s each on 32 vCPUs (AMD EPYC)."]}